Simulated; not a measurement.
{"material": "I4/mmm Sr₃Ti₂O₇(001) on I-42d CuAlTe₂(001)", "family": "junctions of semiconductors and insulators", "design": {"substrate": "CuAlTe2", "film": "Sr3Ti2O7", "fit": 1}, "method": "One abrupt interface between two stoichiometric slabs in vacuum, at 0 K, with the film strained to the substrate. Indices are on the axes of each space group's standard setting. Each crystal was relaxed beforehand in r²SCAN+rVV10 in VASP. The learned potential PET-MAD ranked its faces and endings, and with D3 chose the arrangement, and but for magnetic metals and some other magnets set the film's thinning and inner displacements and each slab's far face, which DFT holds as they are. r²SCAN+rVV10 in our DFT code (PAW, 480 eV, dipole correction) relaxed up to 6 Å on each side of the interface, and the same atoms of each slab alone, for up to three pairs of endings. The values are those of the pair with the highest work of separation less the cost of its two cuts, which is the potential's less what the bare slabs gain in DFT. Band edges are those of the unstrained bulk crystals in HSE06, plus any spin–orbit shift from r²SCAN in VASP, lined up by the atoms' potentials in each slab's middle, and followed to the interface along any field there.", "check_against_measurements": {"summary": "The valence offsets were compared with published measurements on 103 pairs, whatever face was measured, and the conduction offsets on 40, many of them derived from measured gaps. They were 0.91 and 0.93 eV off (root mean square). Half of the valence offsets were within 0.38 eV, but 19 missed by over 1 eV, and the worst by 3.9 eV. Sorted afterwards, those with a face that is said to be made neutral by a partly filled plane, or with a warning of a field, did no better than predicting no change, and those with a gap of over 6 eV were about 1.2 eV off. The work and the dipole are unchecked. About a fifth of the library was added after this comparison: most of its magnets, ordered alloys and semimetals, every crystal of over 24 atoms, and those with Pr, Nd or a noble gas.", "properties": {"valence offset": {"bar": "missed, with a mean error in a change of 0.92 eV, against a bar of 0.35 and 1.76 for predicting no change", "least_change_taken_as_resolved": "0.95 eV"}, "conduction offset": {"bar": "missed, with a mean error in a change of 0.70 eV, against a bar of 0.35 and 1.42 for predicting no change", "least_change_taken_as_resolved": "0.95 eV"}}}, "known_limit": "Our DFT code often warns that a k-mesh, which is shifted off Γ, lacks the crystal's symmetry. For 107 bulk crystals with that warning, the HSE06 gaps were within 0.1 eV of VASP's. Its effect on the slabs is untested.", "warnings": ["Nothing tests how far the two crystals would react in time, or whether this interface could be grown. Other faces, endings or oxygen contents can give very different values."], "caution": "Some of these results are doubtful; see the notes after them.", "substrate": {"formula": "CuAlTe2", "space_group": "I-42d", "lattice_lengths_A": [6.017, 6.017, 11.96], "face": "(001)", "cells_in_the_ending": 1, "outer_planes_before_relaxing": "Te, CuAl at 1.5 Å, Te₂ at 3.0 Å (the cut goes through a plane of Te₂, and leaves it partly filled, with Te)", "on_the_relaxed_bare_face": "each element's outermost atom lies at a depth of 0.0 Å for Te, 2.0 Å for Cu and 2.1 Å for Al", "hse06_gap_eV": 2.11, "r2scan_rvv10_gap_without_spin_orbit_coupling_eV": 1.69, "spin_orbit_coupling_included": true, "bare_ionisation_energy_eV": 5.92, "bare_electron_affinity_eV": 3.81}, "film": {"formula": "Sr3Ti2O7", "space_group": "I4/mmm", "lattice_lengths_A": [3.896, 3.896, 20.329], "face": "(001)", "cells_in_the_ending": 1, "outer_planes_before_relaxing": "SrO, TiO₂ at 2.0 Å", "on_the_relaxed_bare_face": "each element's outermost atom lies at a depth of 0.0 Å for O, 0.2 Å for Sr and 1.9 Å for Ti", "note": "The lattice lengths are the unstrained crystal's, and the bare levels the strained film's.", "hse06_gap_eV": 3.45, "r2scan_rvv10_gap_without_spin_orbit_coupling_eV": 2.35, "spin_orbit_coupling_included": true, "bare_ionisation_energy_eV": 4.6, "bare_electron_affinity_eV": 1.15}, "fit": "5 cells of Sr₃Ti₂O₇(001) on 2 of CuAlTe₂(001), with [120] along [110], in 72.4 Å² and 176 atoms; the film is strained by −2.3% and −2.3% in the plane and +1.8% along its normal", "values": {"valence_offset_eV": -0.06, "conduction_offset_eV": 1.28, "work_of_separation_J_per_m2": 0.29, "shortest_distance_across_A": 2.78, "interface_dipole_eV": -1.38, "alignment": "between types I and II, as the two valence edges are nearly level"}, "standard_errors": {}, "definitions": {"valence_offset_eV": "The film's valence edge less the substrate's.", "conduction_offset_eV": "The film's conduction edge less the substrate's.", "work_of_separation_J_per_m2": "The energy to part the interface into two relaxed slabs, with the film still strained.", "shortest_distance_across_A": "The shortest distance between an atom of the substrate and one of the film.", "interface_dipole_eV": "How far joining raises the film's levels against the substrate's, from where a common vacuum level puts them."}, "search": ["the learned potential PET-MAD, with D3's dispersion, relaxed 32 placings, and has a work of separation of 0.42 J/m² for this one", "CuAlTe₂ ends, before relaxing and in one cell of its face, in Te, CuAl at 1.5 Å, Te₂ at 3.0 Å (the cut goes through a plane of Te₂, and leaves it partly filled, with Te)", "Sr₃Ti₂O₇ ends, before relaxing and in one cell of its face, in SrO, TiO₂ at 2.0 Å"], "other_endings": [], "bonding": "shortest distance across 2.78 Å (O–Te, the film's atom first); contacts within 1.17 times their covalent radii and 0.7 Å of both atoms' shortest: Sr–Te 2.8 per nm² at 3.45 Å", "structure": {"cell_A": [[6.017, 6.017, 0.0], [-6.017, 6.017, 0.0], [0.0, 0.0, 56.0]], "symbols": "Te Cu Al Te Te Cu Al Te Te Cu Al Te Te Cu Al Te Te Cu Al Te Te Cu Al Te Te Cu Al Te Te Cu Al Te Te Cu Al Te Te Cu Al Te Te Cu Al Te Te Cu Al Te Te Cu Al Te Te Cu Al Te O Sr Ti O O Sr O O O Ti Sr O O Sr Ti O O Sr O O O Ti Sr O O Sr Ti O O Sr O O O Ti Sr O O Sr Ti O O Sr O O O Ti Sr O O Sr Ti O O Sr O O O Ti Sr O O Sr Ti O O Sr O O O Ti Sr O O Sr Ti O O Sr O O O Ti Sr O O Sr Ti O O Sr O O O Ti Sr O O Sr Ti O O Sr O O O Ti Sr O O Sr Ti O O Sr O O O Ti Sr O", "substrate_atoms": 56, "positions_from_the_learned_potential_A": [[4.41, 4.87, 6.66], [3.63, 3.64, 8.66], [5.47, 5.57, 8.75], [1.52, 4.51, 9.98], [-1.6, 7.62, 10.02], [-3.02, 6.02, 11.48], [0.03, 3.0, 11.52], [4.51, 4.57, 13.01], [-4.51, 7.47, 13.01], [0.0, 0.0, 14.5], [-3.01, 9.03, 14.5], [-1.45, 7.52, 16.0], [1.45, 4.51, 16.0], [0.0, 3.01, 17.49], [-3.01, 6.02, 17.49], [1.5, 1.56, 18.99], [-1.5, 10.48, 18.99], [3.01, 3.01, 20.48], [0.0, 0.0, 20.48], [1.56, 4.51, 21.98], [-1.56, 7.52, 21.98], [-3.03, 6.03, 23.5], [-0.01, 2.98, 23.41], [-1.34, 10.66, 25.03], [1.53, 1.56, 24.97], [-5.26, 5.45, 26.29], [2.53, 3.67, 26.14], [1.52, 4.36, 28.32], [-1.6, 4.87, 6.66], [-2.39, 3.64, 8.66], [-0.54, 5.57, 8.75], [-4.5, 4.51, 9.98], [-1.6, 1.6, 10.02], [2.99, 6.02, 11.48], [0.03, 9.02, 11.52], [-1.5, 4.57, 13.01], [1.5, 7.47, 13.01], [0.0, 6.02, 14.5], [-3.01, 3.01, 14.5], [-1.45, 1.5, 16.0], [1.45, 10.53, 16.0], [0.0, 9.03, 17.49], [3.01, 6.02, 17.49], [1.5, 7.58, 18.99], [-1.5, 4.46, 18.99], [-3.01, 3.01, 20.48], [0.0, 6.02, 20.48], [-4.46, 4.51, 21.98], [4.46, 7.52, 21.98], [3.01, 6.0, 23.55], [-0.01, 9.0, 23.45], [-1.36, 4.64, 24.91], [1.54, 7.56, 25.04], [0.67, 5.46, 26.25], [-3.45, 3.69, 26.11], [-3.82, 4.91, 28.27], [-1.95, 3.17, 49.34], [-3.16, 5.59, 49.17], [1.66, 1.97, 47.4], [-3.76, 3.77, 47.36], [-1.35, 4.98, 47.36], [-3.16, 5.58, 45.36], [1.66, 1.97, 45.37], [-2.56, 7.38, 43.4], [-4.96, 6.18, 43.4], [1.65, 1.97, 43.38], [-3.16, 5.58, 41.55], [1.66, 1.97, 41.38], [-3.16, 5.58, 39.05], [1.65, 1.97, 38.88], [-3.16, 5.58, 37.05], [-1.35, 4.98, 37.03], [-3.76, 3.78, 37.03], [1.65, 1.97, 35.05], [-3.17, 5.58, 35.08], [-4.96, 6.18, 33.05], [-2.55, 7.39, 33.1], [-3.16, 5.59, 33.02], [1.66, 1.97, 31.17], [-3.12, 5.61, 31.11], [1.66, 1.97, 49.34], [0.45, 4.38, 49.17], [-0.75, 6.79, 47.4], [-0.15, 2.57, 47.36], [2.26, 3.77, 47.36], [0.45, 4.38, 45.36], [-0.75, 6.78, 45.37], [1.05, 6.18, 43.4], [-1.35, 4.98, 43.4], [-0.75, 6.78, 43.38], [0.45, 4.38, 41.55], [-0.75, 6.78, 41.38], [0.45, 4.38, 39.05], [-0.75, 6.79, 38.88], [0.45, 4.38, 37.05], [2.26, 3.77, 37.03], [-0.15, 2.57, 37.03], [-0.75, 6.79, 35.05], [0.46, 4.37, 35.08], [-1.35, 4.98, 33.1], [1.06, 6.18, 33.08], [0.45, 4.38, 33.02], [-0.75, 6.78, 31.21], [0.4, 4.39, 31.12], [2.86, 5.58, 49.34], [1.66, 7.99, 49.17], [0.45, 10.4, 47.4], [1.05, 6.18, 47.36], [3.46, 7.38, 47.36], [1.66, 7.99, 45.36], [0.45, 10.39, 45.37], [-3.76, 3.77, 43.4], [-0.15, 8.59, 43.4], [0.45, 10.39, 43.38], [1.65, 7.99, 41.55], [0.45, 10.39, 41.38], [1.66, 7.99, 39.05], [0.45, 10.4, 38.88], [1.65, 7.99, 37.05], [3.46, 7.38, 37.03], [1.05, 6.18, 37.03], [0.45, 10.4, 35.05], [1.66, 7.99, 35.08], [-0.15, 8.59, 33.09], [-3.76, 3.78, 33.06], [1.65, 7.99, 33.02], [0.43, 10.38, 31.2], [1.65, 7.97, 31.12], [0.45, 10.39, 49.34], [-0.75, 0.77, 49.17], [-1.96, 3.18, 47.4], [4.66, 4.98, 47.36], [-4.96, 6.18, 47.36], [-0.75, 0.77, 45.36], [-1.95, 3.17, 45.37], [-0.15, 2.57, 43.4], [3.46, 7.39, 43.4], [-1.96, 3.17, 43.38], [-0.75, 0.77, 41.55], [-1.95, 3.17, 41.38], [-0.75, 0.77, 39.05], [-1.96, 3.17, 38.88], [-0.75, 0.77, 37.05], [-4.96, 6.18, 37.03], [4.66, 4.98, 37.03], [-1.96, 3.17, 35.05], [-0.74, 0.76, 35.07], [3.46, 7.39, 33.09], [-0.14, 2.57, 33.07], [-0.75, 0.77, 33.01], [-1.97, 3.18, 31.19], [-0.77, 0.77, 31.1], [-0.75, 6.78, 49.34], [-1.95, 9.2, 49.17], [2.86, 5.58, 47.4], [-2.56, 7.38, 47.36], [-0.15, 8.59, 47.36], [-1.95, 9.19, 45.36], [2.86, 5.58, 45.37], [4.66, 4.98, 43.4], [2.26, 3.78, 43.4], [2.86, 5.58, 43.38], [-1.96, 9.19, 41.55], [2.86, 5.58, 41.38], [-1.96, 9.19, 39.05], [2.86, 5.58, 38.88], [-1.96, 9.19, 37.05], [-0.15, 8.59, 37.03], [-2.56, 7.39, 37.03], [2.86, 5.58, 35.05], [-1.96, 9.2, 35.08], [2.26, 3.77, 33.05], [4.67, 4.98, 33.07], [-1.96, 9.19, 33.01], [2.88, 5.6, 31.21], [-1.93, 9.16, 31.11]], "relaxed_positions_A": [[4.41, 4.87, 6.66], [3.63, 3.64, 8.66], [5.47, 5.57, 8.75], [1.52, 4.51, 9.98], [-1.6, 7.62, 10.02], [-3.02, 6.02, 11.48], [0.03, 3.0, 11.52], [4.51, 4.57, 13.01], [-4.51, 7.47, 13.01], [0.0, 0.0, 14.5], [-3.01, 9.03, 14.5], [-1.45, 7.52, 16.0], [1.45, 4.51, 16.0], [0.0, 3.01, 17.49], [-3.01, 6.02, 17.49], [1.5, 1.56, 18.99], [-1.5, 10.48, 18.99], [3.01, 3.01, 20.48], [0.0, 0.0, 20.48], [1.56, 4.51, 21.98], [-1.56, 7.52, 21.98], [-3.01, 6.04, 23.48], [0.01, 2.97, 23.45], [-1.39, 10.63, 25.07], [1.54, 1.51, 24.99], [-5.32, 5.44, 26.36], [2.45, 3.64, 26.25], [1.31, 4.35, 28.39], [-1.6, 4.87, 6.66], [-2.39, 3.64, 8.66], [-0.54, 5.57, 8.75], [-4.5, 4.51, 9.98], [-1.6, 1.6, 10.02], [2.99, 6.02, 11.48], [0.03, 9.02, 11.52], [-1.5, 4.57, 13.01], [1.5, 7.47, 13.01], [0.0, 6.02, 14.5], [-3.01, 3.01, 14.5], [-1.45, 1.5, 16.0], [1.45, 10.53, 16.0], [0.0, 9.03, 17.49], [3.01, 6.02, 17.49], [1.5, 7.58, 18.99], [-1.5, 4.46, 18.99], [-3.01, 3.01, 20.48], [0.0, 6.02, 20.48], [-4.46, 4.51, 21.98], [4.46, 7.52, 21.98], [3.05, 6.01, 23.53], [-0.0, 9.0, 23.5], [-1.41, 4.62, 24.91], [1.57, 7.53, 25.05], [0.6, 5.47, 26.27], [-3.48, 3.69, 26.23], [-3.79, 5.03, 28.34], [-1.95, 3.16, 49.32], [-3.15, 5.57, 49.15], [1.66, 1.96, 47.37], [-3.76, 3.76, 47.34], [-1.35, 4.97, 47.34], [-3.15, 5.57, 45.33], [1.66, 1.96, 45.34], [-2.55, 7.37, 43.38], [-4.96, 6.17, 43.37], [1.66, 1.96, 43.35], [-3.16, 5.57, 41.52], [1.66, 1.96, 41.36], [-3.15, 5.57, 39.02], [1.66, 1.96, 38.86], [-3.16, 5.57, 37.03], [-1.35, 4.97, 37.0], [-3.76, 3.76, 37.0], [1.66, 1.96, 35.04], [-3.15, 5.57, 35.01], [-4.96, 6.17, 33.03], [-2.56, 7.37, 33.03], [-3.16, 5.57, 33.04], [1.66, 1.95, 31.19], [-3.14, 5.59, 31.02], [1.66, 1.96, 49.32], [0.46, 4.37, 49.15], [-0.75, 6.77, 47.37], [-0.15, 2.56, 47.34], [2.26, 3.76, 47.34], [0.46, 4.37, 45.33], [-0.75, 6.77, 45.34], [1.06, 6.17, 43.38], [-1.35, 4.97, 43.37], [-0.75, 6.77, 43.35], [0.46, 4.37, 41.52], [-0.75, 6.77, 41.36], [0.46, 4.37, 39.02], [-0.75, 6.77, 38.86], [0.46, 4.37, 37.03], [2.26, 3.76, 37.0], [-0.15, 2.56, 37.0], [-0.74, 6.79, 35.03], [0.45, 4.36, 35.02], [-1.35, 4.97, 33.01], [1.06, 6.17, 33.05], [0.46, 4.37, 33.04], [-0.75, 6.77, 31.2], [0.44, 4.37, 31.03], [2.86, 5.57, 49.32], [1.66, 7.98, 49.15], [0.46, 10.38, 47.37], [1.06, 6.17, 47.34], [3.47, 7.37, 47.34], [1.66, 7.98, 45.33], [0.46, 10.38, 45.34], [-3.76, 3.76, 43.38], [-0.15, 8.58, 43.37], [0.46, 10.38, 43.35], [1.66, 7.98, 41.52], [0.46, 10.38, 41.36], [1.66, 7.98, 39.02], [0.45, 10.38, 38.86], [1.66, 7.98, 37.03], [3.46, 7.37, 37.0], [1.06, 6.17, 37.0], [0.44, 10.38, 35.03], [1.66, 7.98, 35.04], [-0.15, 8.57, 33.06], [-3.76, 3.77, 33.03], [1.66, 7.97, 32.99], [0.43, 10.37, 31.21], [1.66, 7.96, 31.08], [0.46, 10.38, 49.32], [-0.75, 0.76, 49.15], [-1.95, 3.16, 47.37], [4.67, 4.96, 47.34], [-4.96, 6.17, 47.34], [-0.75, 0.76, 45.33], [-1.95, 3.16, 45.34], [-0.15, 2.56, 43.38], [3.46, 7.37, 43.37], [-1.95, 3.16, 43.35], [-0.75, 0.76, 41.52], [-1.95, 3.16, 41.36], [-0.75, 0.76, 39.02], [-1.95, 3.16, 38.86], [-0.75, 0.76, 37.03], [-4.96, 6.17, 37.0], [4.67, 4.97, 37.0], [-1.96, 3.14, 35.03], [-0.74, 0.76, 35.03], [3.47, 7.38, 33.06], [-0.14, 2.56, 33.03], [-0.75, 0.76, 32.99], [-1.95, 3.16, 31.19], [-0.76, 0.76, 31.07], [-0.75, 6.77, 49.32], [-1.95, 9.18, 49.15], [2.86, 5.57, 47.37], [-2.55, 7.37, 47.34], [-0.15, 8.58, 47.34], [-1.95, 9.18, 45.33], [2.86, 5.57, 45.34], [4.67, 4.97, 43.38], [2.26, 3.76, 43.37], [2.86, 5.57, 43.35], [-1.95, 9.18, 41.52], [2.86, 5.57, 41.36], [-1.95, 9.18, 39.02], [2.86, 5.57, 38.86], [-1.95, 9.18, 37.03], [-0.15, 8.58, 37.0], [-2.55, 7.37, 37.0], [2.87, 5.58, 35.03], [-1.96, 9.18, 35.03], [2.26, 3.76, 33.02], [4.67, 4.97, 33.05], [-1.95, 9.18, 32.99], [2.88, 5.59, 31.21], [-1.94, 9.17, 31.07]], "largest_force_eV_per_A": 0.064}, "notes_on_the_results": {"warnings": ["CuAlTe₂'s bare levels, and so the dipole, are those of its partly filled plane, and may be far from a real surface's. So may the line-up, where the crystals hardly bond.", "In the slab of Sr₃Ti₂O₇, the elements' potentials have shifted from the bulk's by amounts that differ by 0.28 eV, and their mean places its edges."]}, "run_times": ["structure search with the learned potential PET-MAD and D3 (176 atoms): 281 s on 16 vCPUs (Intel Xeon).", "r²SCAN+rVV10 potentials and edges of a bulk crystal in our DFT code, 2 runs (8 to 12 atoms): 8 to 9 s each on 16 vCPUs (AMD EPYC).", "HSE06 band edges of a bulk crystal in our DFT code, 2 runs (8 to 12 atoms): 14 to 17 s each on 16 vCPUs (AMD EPYC).", "r²SCAN+rVV10 relaxation of a slab in our DFT code, 3 runs (56 to 176 atoms): 65 to 398 s each on 16 vCPUs (Intel Xeon).", "r²SCAN+rVV10 single point of a slab in our DFT code, 3 runs (56 to 176 atoms): 93 to 1,304 s each on 16 vCPUs (Intel Xeon)."]}